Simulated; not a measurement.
{"series": "Wet etching by NH₂O⁻, with 3 further water molecules: Si–H on cages cut from silicon", "what_changes": "the site", "about": "These values are gathered from the members' own records, and the series may have further members that aren't given here. A pair of members is compared in the methods that have both. The methods disagree on it if two put it in opposite orders, each by more than any stated margin, and it's otherwise too close to tell if one is within that margin. Signs are counted likewise. A percentage is null where the mean size is within the margin. Agreement between methods doesn't show that they're right.", "quantities": [{"quantity": "the free-energy barrier at 25 °C, in kJ/mol, as the largest rise from the separate reactants, their complex or an intermediate", "methods_and_checks": ["Each cluster is a free molecule, whose name gives the bond that breaks after a dash, or as atoms 1 and 2 of its SMILES, and one step's rate isn't a film's etch rate. The functionals' values are def2-TZVPD single points by PySCF 2.15.1, in SMD water unless another continuum is named, on B3LYP-D4's structures, which a learned potential proposed, and with B3LYP-D4's vibrations. Any CCSD(T) is Psi4 1.11's DLPNO, with MP2's correction to the basis limit and ωB97M-V's solvation. The separate reactants are the cluster alone, and the etchant with its waters, each at 1 mol/L but for water, which is pure. Every method's barrier is along the path whose top is the lowest found by ωB97M-V, though it may start from a minimum beside that path, and every method's highest free energy is on that same path, which needn't be the lowest by the other methods. These calculations missed their check against measurements. ωB97M-V's barriers are 13 kJ/mol (17%) off on average for molecules in water, and order 49 of 53 clearly different pairs rightly, but its differences are about as far off as the measured ones are large. Against films' etch rates it's 27 kJ/mol (30%) off for Si, Ge and their compounds, and 44 (54%) too low for metals' oxides. It orders only 24 of 35 clear pairs of films rightly, and wrongly makes nitride faster than silica in dilute HF, and Ge slower than Si in H₂O₂."], "members": [{"member": "Si–H at a corner of a ten-atom cage cut from silicon and capped with H, as on a (111) face", "note": "Associative.", "ωB97M-V": 110.2, "PBE0-D3(BJ)": 107.7, "r²SCAN-D4": 104.7, "LC-ωPBE-D3(BJ)": 120.5, "ωB97M-V in C-PCM": 107.3}, {"member": "SiH–H on an edge of a ten-atom cage cut from silicon and capped with H, as on a (100) face", "note": "Associative.", "ωB97M-V": 73.5, "PBE0-D3(BJ)": 72.0, "r²SCAN-D4": 65.6, "LC-ωPBE-D3(BJ)": 76.0, "ωB97M-V in C-PCM": 76.3}, {"member": "Si(OH)–H on an edge of a ten-atom cage cut from silicon and capped with H, as on a (100) face", "note": "Associative.", "ωB97M-V": 52.1, "PBE0-D3(BJ)": 55.5, "r²SCAN-D4": 47.7, "LC-ωPBE-D3(BJ)": 52.4, "ωB97M-V in C-PCM": 53.9}, {"member": "Si–H on the dimer of a nine-atom cage cut from Si(100) and capped with H", "note": "Associative.", "ωB97M-V": 83.1, "PBE0-D3(BJ)": 84.6, "LC-ωPBE-D3(BJ)": 91.6, "ωB97M-V in C-PCM": 78.4}]}, {"quantity": "the path's highest free energy above the separate reactants at 25 °C, in kJ/mol", "methods_and_checks": ["Each cluster is a free molecule, whose name gives the bond that breaks after a dash, or as atoms 1 and 2 of its SMILES, and one step's rate isn't a film's etch rate. The functionals' values are def2-TZVPD single points by PySCF 2.15.1, in SMD water unless another continuum is named, on B3LYP-D4's structures, which a learned potential proposed, and with B3LYP-D4's vibrations. Any CCSD(T) is Psi4 1.11's DLPNO, with MP2's correction to the basis limit and ωB97M-V's solvation. The separate reactants are the cluster alone, and the etchant with its waters, each at 1 mol/L but for water, which is pure. Every method's barrier is along the path whose top is the lowest found by ωB97M-V, though it may start from a minimum beside that path, and every method's highest free energy is on that same path, which needn't be the lowest by the other methods. These calculations missed their check against measurements. ωB97M-V's barriers are 13 kJ/mol (17%) off on average for molecules in water, and order 49 of 53 clearly different pairs rightly, but its differences are about as far off as the measured ones are large. Against films' etch rates it's 27 kJ/mol (30%) off for Si, Ge and their compounds, and 44 (54%) too low for metals' oxides. It orders only 24 of 35 clear pairs of films rightly, and wrongly makes nitride faster than silica in dilute HF, and Ge slower than Si in H₂O₂."], "members": [{"member": "Si–H at a corner of a ten-atom cage cut from silicon and capped with H, as on a (111) face", "ωB97M-V": 110.2, "PBE0-D3(BJ)": 107.7, "r²SCAN-D4": 104.7, "LC-ωPBE-D3(BJ)": 120.5, "ωB97M-V in C-PCM": 107.3}, {"member": "SiH–H on an edge of a ten-atom cage cut from silicon and capped with H, as on a (100) face", "ωB97M-V": 73.5, "PBE0-D3(BJ)": 72.0, "r²SCAN-D4": 65.6, "LC-ωPBE-D3(BJ)": 76.0, "ωB97M-V in C-PCM": 76.3}, {"member": "Si(OH)–H on an edge of a ten-atom cage cut from silicon and capped with H, as on a (100) face", "ωB97M-V": 39.0, "PBE0-D3(BJ)": 38.9, "r²SCAN-D4": 29.4, "LC-ωPBE-D3(BJ)": 44.6, "ωB97M-V in C-PCM": 36.2}, {"member": "Si–H on the dimer of a nine-atom cage cut from Si(100) and capped with H", "ωB97M-V": 83.1, "PBE0-D3(BJ)": 84.6, "LC-ωPBE-D3(BJ)": 91.6, "ωB97M-V in C-PCM": 78.4}]}]}